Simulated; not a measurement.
{"formula": "Ba4ScRu3O12", "space_group": "R-3m", "property": "altermagnetism and spin splitting", "method": {"name": "r²SCAN", "program": "dft", "known_error": "Its classing of a given order agreed with a second analysis for all 137 antiferromagnets in our tests, so it is as sure as the calculated order and structure."}, "notes": ["These values belong to the calculated collinear order, which may well not be the real one, and another order would have others.", "The remaining notes are on the crystal's structure and ground state.", "r²SCAN can choose the wrong magnetic order, or give one to a crystal that really has none."], "caution": "The crystal's structure or ground state is in some doubt; see the notes after the results.", "values": {"is_altermagnet": false, "largest_spin_moment_within_a_sphere_μB": 1.28}, "structure": {"cell": {"a": 5.81, "c": 28.569}, "sites": [["Ba", "6c", 0, 0, 0.1279], ["Ba", "6c", 0, 0, 0.2877], ["Sc", "3a", 0, 0, 0], ["Ru", "3b", 0, 0, 0.5], ["Ru", "6c", 0, 0, 0.4116], ["O", "18h", 0.1561, 0.8439, 0.4562], ["O", "18h", 0.162, 0.838, 0.6251]], "relaxed_in": "r²SCAN", "starting_structure": "a guess, made by putting other elements into another crystal's structure, and relaxing or resizing it with learned potentials"}, "ground_state": {"method": "r²SCAN", "program": "dft", "energy_above_hull_meV_per_atom": 0, "magnetic_order": "antiferromagnetic", "kind_of_order_is_decided_in_this_method": false}, "notes_on_the_results": {"notes": ["In the calculated order, spins are opposed in half of the Ru1–Ru2 pairs at 2.52 Å. An element's sites are numbered as they come in the structure. The real crystal's pattern can be another.", "It isn't an altermagnet, since a translation takes one spin's atoms to the other's, which makes the two spins' bands the same at every k-point. None of the orders that were searched is one.", "The remaining notes are on the crystal's structure and ground state.", "The magnetic order is undecided, since the states that were compared may fill their orbitals differently.", "In its magnetic order, a distortion shifts atoms by up to 0.04 Å, which is averaged out in the structure that is given.", "Without a U, the gap in r²SCAN of a compound with moments on an open d shell can be several times too narrow.", "The ground state leaves out spin–orbit coupling, which is strong on Ru, and can change or remove the moments, and with them the order and any gap."]}}